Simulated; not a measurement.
{"series": "Pairs of N on a site of O with a defect on a site of In in crystalline InGaZnO4 with Ga and Zn ordered, at the charge +2", "what_changes": "the partner", "about": "These values are gathered from the members' own records, and the series may have further members that aren't given here. A pair of members is compared in the methods that have both. The methods disagree on it if two put it in opposite orders, each by more than any stated margin, and it's otherwise too close to tell if one is within that margin. Signs are counted likewise. A percentage is null where the mean size is within the margin. Agreement between methods doesn't show that they're right.", "quantities": [{"quantity": "the relaxation volume with the Fermi level tied to the conduction band's edge, in Å³", "methods_and_checks": ["Plane-wave PAW DFT, from supercells' stresses, with each method on its own lattice. Against measurements, and as a share of their mean size, HSE06 missed the volumes of 12 dopants in Si, Ge, GaAs and diamond by 20% on average, the pressure shifts of 16 levels in Si, Ge, GaAs and InP by 19%, and the traceless dipoles of 6 defects in Si and diamond by 26%, with every clear sign right. Most of those levels' shifts are largely the band's own. No other host was checked, and so no oxide or nitride."], "members": [{"member": "W on a site of In", "HSE06": 12.3, "DD-r²SCAN": 11.5, "r²SCAN": 10.7}, {"member": "a vacancy of In", "HSE06": 23.1, "DD-r²SCAN": 20.7, "r²SCAN": 19.5}], "agreement": {"margin": 0.7, "all methods": {"on_each_member's_sign": {"agree": 2, "disagree": 0}, "on_each_pair's_order": {"agree": 1, "disagree": 0}}, "DD-r²SCAN against HSE06": {"on_each_member's_sign": {"agree": 2, "disagree": 0}, "on_each_pair's_order": {"agree": 1, "disagree": 0}, "mean_difference": -1.6, "mean_absolute_difference_as_percent_of_the_mean_size": 9.0, "mean_absolute_difference_in_changes_between_members_as_percent_of_their_mean_size": 14.8}, "r²SCAN against HSE06": {"on_each_member's_sign": {"agree": 2, "disagree": 0}, "on_each_pair's_order": {"agree": 1, "disagree": 0}, "mean_difference": -2.6, "mean_absolute_difference_as_percent_of_the_mean_size": 14.7, "mean_absolute_difference_in_changes_between_members_as_percent_of_their_mean_size": 18.5}}}]}